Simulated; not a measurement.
{"material": "Fm-3m SrO(100) on P-3m1 Mg₃Nb₆O₁₁(11-20)", "family": "junctions of semiconductors and insulators", "design": {"substrate": "Mg3Nb6O11", "film": "SrO", "fit": 1}, "method": "One abrupt interface between two stoichiometric slabs in vacuum, at 0 K, with the film strained to the substrate. Indices are on the axes of each space group's standard setting. Each crystal was relaxed beforehand in r²SCAN+rVV10 in VASP. The learned potential PET-MAD ranked its faces and endings, and with D3 chose the arrangement, and but for magnetic metals and some other magnets set the film's thinning and inner displacements and each slab's far face, which DFT holds as they are. r²SCAN+rVV10 in our DFT code (PAW, 480 eV, dipole correction) relaxed up to 6 Å on each side of the interface, and the same atoms of each slab alone, for up to three pairs of endings. The values are those of the pair with the highest work of separation less the cost of its two cuts, which is the potential's less what the bare slabs gain in DFT. Band edges are those of the unstrained bulk crystals in HSE06, plus any spin–orbit shift from r²SCAN in VASP, lined up by the atoms' potentials in each slab's middle, and followed to the interface along any field there.", "check_against_measurements": {"summary": "The valence offsets were compared with published measurements on 103 pairs, whatever face was measured, and the conduction offsets on 40, many of them derived from measured gaps. They were 0.91 and 0.93 eV off (root mean square). Half of the valence offsets were within 0.38 eV, but 19 missed by over 1 eV, and the worst by 3.9 eV. Sorted afterwards, those with a face that is said to be made neutral by a partly filled plane, or with a warning of a field, did no better than predicting no change, and those with a gap of over 6 eV were about 1.2 eV off. The work and the dipole are unchecked. About a fifth of the library was added after this comparison: most of its magnets, ordered alloys and semimetals, every crystal of over 24 atoms, and those with Pr, Nd or a noble gas.", "properties": {"valence offset": {"bar": "missed, with a mean error in a change of 0.92 eV, against a bar of 0.35 and 1.76 for predicting no change", "least_change_taken_as_resolved": "0.95 eV"}, "conduction offset": {"bar": "missed, with a mean error in a change of 0.70 eV, against a bar of 0.35 and 1.42 for predicting no change", "least_change_taken_as_resolved": "0.95 eV"}}}, "known_limit": "Our DFT code often warns that a k-mesh, which is shifted off Γ, lacks the crystal's symmetry. For 107 bulk crystals with that warning, the HSE06 gaps were within 0.1 eV of VASP's. Its effect on the slabs is untested.", "warnings": ["Nothing tests how far the two crystals would react in time, or whether this interface could be grown. Other faces, endings or oxygen contents can give very different values."], "caution": "Some of these results are doubtful; see the notes after them.", "substrate": {"formula": "Mg3Nb6O11", "space_group": "P-3m1", "lattice_lengths_A": [6.031, 6.031, 7.445], "face": "(11-20)", "cells_in_the_ending": 1, "outer_planes_before_relaxing": "Nb₂O₃, Mg₃Nb₂O₅ at 1.5 Å, Nb₄O₆ at 3.0 Å (the cut goes through a plane of Nb₄O₆, and leaves it partly filled, with Nb₂O₃)", "on_the_relaxed_bare_face": "each element's outermost atom lies at a depth of 0.0 Å for O, 0.2 Å for Nb and 1.6 Å for Mg", "hse06_gap_eV": 1.18, "r2scan_rvv10_gap_without_spin_orbit_coupling_eV": 0.48, "spin_orbit_coupling_included": true, "bare_ionisation_energy_eV": 4.08, "bare_electron_affinity_eV": 2.9}, "film": {"formula": "SrO", "space_group": "Fm-3m", "lattice_lengths_A": [5.149, 5.149, 5.149], "face": "(100)", "cells_in_the_ending": 1, "outer_planes_before_relaxing": "SrO, SrO at 2.6 Å", "on_the_relaxed_bare_face": "each element's outermost atom lies at a depth of 0.0 Å for Sr and 0.1 Å for O", "note": "The lattice lengths are the unstrained crystal's, and the bare levels the strained film's.", "hse06_gap_eV": 4.77, "r2scan_rvv10_gap_without_spin_orbit_coupling_eV": 3.75, "spin_orbit_coupling_included": true, "bare_ionisation_energy_eV": 4.72, "bare_electron_affinity_eV": -0.06}, "fit": "6 cells of SrO(100) on 1 of Mg₃Nb₆O₁₁(11-20), with [011] along [0001], in 77.8 Å² and 244 atoms; the film is strained by +2.2% and −4.4% in the plane and +0.6% along its normal", "values": {"valence_offset_eV": -2.72, "conduction_offset_eV": 0.88, "work_of_separation_J_per_m2": 1.56, "shortest_distance_across_A": 2.03, "interface_dipole_eV": -2.08, "alignment": "straddling (type I), with the lower conduction edge in Mg₃Nb₆O₁₁ and the higher valence edge in Mg₃Nb₆O₁₁"}, "standard_errors": {}, "definitions": {"valence_offset_eV": "The film's valence edge less the substrate's.", "conduction_offset_eV": "The film's conduction edge less the substrate's.", "work_of_separation_J_per_m2": "The energy to part the interface into two relaxed slabs, with the film still strained.", "shortest_distance_across_A": "The shortest distance between an atom of the substrate and one of the film.", "interface_dipole_eV": "How far joining raises the film's levels against the substrate's, from where a common vacuum level puts them."}, "search": ["the learned potential PET-MAD, with D3's dispersion, relaxed 32 placings of 2 pairs of endings, and has a work of separation of 1.69 J/m² for this one", "Mg₃Nb₆O₁₁ ends, before relaxing and in one cell of its face, in Nb₂O₃, Mg₃Nb₂O₅ at 1.5 Å, Nb₄O₆ at 3.0 Å (the cut goes through a plane of Nb₄O₆, and leaves it partly filled, with Nb₂O₃)", "SrO ends, before relaxing and in one cell of its face, in SrO, SrO at 2.6 Å"], "other_endings": ["in the same DFT with Mg₃Nb₆O₁₁ ending in Nb₂O₃, Mg₃Nb₂O₅ at 1.6 Å (the cut goes through a plane of Nb₄O₆, and leaves it partly filled, with Nb₂O₃), which ranks 0.51 J/m² behind: valence offset −2.42 eV, conduction offset +1.18 eV, dipole −1.70 eV and work of separation 1.05 J/m², with a bare ionisation energy of 4.01 eV for Mg₃Nb₆O₁₁ and O–Nb nearest across (its joined cell's furthest atom, of O, moved 1.37 Å; less sure, for a field in a slab, next to no gap in the joined cell, states deep in a bare slab's gap, a rearranged joined cell and a rearranged bare slab)"], "bonding": "shortest distance across 2.03 Å (O–Nb, the film's atom first); contacts within 1.17 times their covalent radii and 0.7 Å of both atoms' shortest: O–Nb 6.4 per nm² at 2.03–2.36 Å, O–Mg 1.3 per nm² at 2.10 Å, Sr–O 11.6 per nm² at 2.28–2.69 Å, Sr–Nb 1.3 per nm² at 3.20 Å, Sr–Mg 1.3 per nm² at 3.41 Å", "structure": {"cell_A": [[7.445, 0.0, 0.0], [0.0, 10.446, 0.0], [0.0, 0.0, 56.0]], "symbols": "O O O Nb Nb Mg Mg Mg Nb Nb O O O O O Nb Nb O O O O O O Nb Nb Mg Mg Mg Nb Nb O O O O O Nb Nb O O O O O O Nb Nb Mg Mg Mg Nb Nb O O O O O Nb Nb O O O O O O Nb Nb Mg Mg Mg Nb Nb O O O O O Nb Nb O O O O O O Nb Nb Mg Mg Mg Nb Nb O O O O O Nb Nb O O O O O O Nb Nb Mg Mg Mg Nb Nb O O O O O Nb Nb O O O O O O Nb Nb Mg Mg Mg Nb Nb O O O O O Nb Nb O O O O O O Nb Nb Mg Mg Mg Nb Nb O O O O O Nb Nb O O O Sr O Sr O Sr O Sr O Sr O Sr O Sr O Sr O Sr O Sr O Sr O Sr O Sr O Sr O Sr O Sr O Sr O Sr O Sr O Sr O Sr O Sr O Sr O Sr O Sr O Sr O Sr O Sr O Sr O Sr O Sr O Sr O Sr O Sr O Sr O Sr O Sr O Sr O Sr O Sr O Sr O Sr O", "substrate_atoms": 160, "positions_from_the_learned_potential_A": [[3.66, 7.54, 7.24], [1.21, 4.41, 7.53], [6.11, 5.95, 7.47], [4.93, 4.42, 7.55], [2.5, 5.98, 7.48], [7.41, 5.22, 8.88], [7.01, 1.83, 9.13], [0.5, 8.55, 9.12], [2.46, 3.58, 8.83], [4.83, 6.92, 8.7], [1.42, 1.8, 8.87], [6.08, 8.61, 8.95], [3.76, 0.02, 9.03], [6.13, 3.49, 8.86], [1.26, 6.82, 8.84], [2.61, 6.02, 10.24], [4.83, 4.43, 10.23], [6.14, 6.02, 10.24], [1.29, 4.39, 10.29], [3.71, 2.62, 10.39], [3.74, 7.82, 10.34], [1.28, 9.65, 10.46], [6.19, 0.79, 10.49], [4.87, 9.63, 10.39], [2.61, 0.81, 10.37], [0.01, 10.43, 11.91], [6.85, 6.94, 11.86], [0.56, 3.47, 11.92], [2.6, 8.85, 11.88], [4.85, 1.6, 11.88], [1.39, 6.97, 11.84], [6.04, 3.48, 11.85], [3.73, 5.24, 11.86], [6.18, 8.81, 11.9], [1.26, 1.63, 11.88], [2.58, 0.81, 13.27], [4.86, 9.64, 13.27], [6.16, 0.82, 13.28], [1.28, 9.63, 13.28], [3.72, 7.83, 13.38], [3.72, 2.61, 13.38], [1.28, 4.41, 13.47], [6.16, 6.04, 13.47], [4.86, 4.42, 13.49], [2.58, 6.03, 13.49], [0.0, 5.22, 14.89], [6.88, 1.74, 14.89], [0.57, 8.71, 14.89], [2.58, 3.61, 14.89], [4.86, 6.84, 14.89], [1.39, 1.74, 14.89], [6.05, 8.71, 14.89], [3.72, 0.0, 14.89], [6.16, 3.59, 14.89], [1.28, 6.85, 14.89], [2.58, 6.03, 16.28], [4.86, 4.42, 16.28], [6.16, 6.04, 16.3], [1.28, 4.41, 16.3], [3.72, 2.61, 16.39], [3.72, 7.83, 16.39], [1.28, 9.63, 16.49], [6.16, 0.82, 16.49], [4.86, 9.64, 16.5], [2.58, 0.81, 16.5], [0.0, 0.0, 17.9], [6.88, 6.96, 17.9], [0.57, 3.48, 17.9], [2.58, 8.83, 17.9], [4.86, 1.61, 17.9], [1.39, 6.96, 17.9], [6.05, 3.48, 17.9], [3.72, 5.22, 17.9], [6.16, 8.82, 17.9], [1.28, 1.63, 17.9], [2.58, 0.81, 19.3], [4.86, 9.64, 19.3], [6.16, 0.82, 19.31], [1.28, 9.63, 19.31], [3.72, 7.83, 19.41], [3.72, 2.61, 19.41], [1.28, 4.41, 19.5], [6.16, 6.04, 19.5], [4.86, 4.42, 19.52], [2.58, 6.03, 19.52], [0.0, 5.22, 20.92], [6.88, 1.74, 20.92], [0.57, 8.71, 20.92], [2.58, 3.61, 20.92], [4.86, 6.84, 20.92], [1.39, 1.74, 20.92], [6.05, 8.71, 20.92], [3.72, 0.0, 20.92], [6.16, 3.59, 20.92], [1.28, 6.85, 20.92], [2.58, 6.03, 22.31], [4.86, 4.42, 22.31], [6.16, 6.04, 22.33], [1.28, 4.41, 22.33], [3.72, 2.61, 22.42], [3.72, 7.83, 22.42], [1.28, 9.63, 22.52], [6.16, 0.82, 22.52], [4.86, 9.64, 22.54], [2.58, 0.81, 22.54], [0.0, 0.0, 23.93], [6.88, 6.96, 23.93], [0.57, 3.48, 23.93], [2.58, 8.83, 23.93], [4.86, 1.61, 23.93], [1.39, 6.96, 23.93], [6.05, 3.48, 23.93], [3.72, 5.22, 23.93], [6.16, 8.82, 23.93], [1.28, 1.63, 23.93], [2.58, 0.81, 25.33], [4.86, 9.64, 25.33], [6.16, 0.82, 25.35], [1.28, 9.63, 25.35], [3.72, 7.83, 25.44], [3.72, 2.61, 25.44], [1.28, 4.41, 25.54], [6.16, 6.04, 25.54], [4.86, 4.42, 25.55], [2.58, 6.03, 25.55], [7.45, 5.17, 26.94], [6.87, 1.74, 26.97], [0.62, 8.76, 26.83], [2.58, 3.61, 26.96], [4.85, 6.79, 26.95], [1.39, 1.72, 26.96], [6.13, 8.62, 27.06], [3.68, 10.41, 26.95], [6.16, 3.58, 26.92], [1.19, 6.87, 27.04], [2.59, 5.99, 28.4], [4.88, 4.39, 28.44], [6.17, 6.01, 28.35], [1.29, 4.36, 28.4], [3.7, 2.57, 28.43], [3.69, 7.82, 28.43], [1.2, 9.51, 28.58], [6.13, 0.77, 28.51], [4.83, 9.63, 28.55], [2.54, 0.77, 28.6], [7.42, 0.02, 29.95], [7.27, 7.49, 28.98], [0.55, 3.52, 30.1], [2.56, 8.78, 30.02], [4.82, 1.62, 29.97], [1.36, 6.92, 30.01], [6.04, 3.41, 29.98], [3.74, 5.19, 29.84], [6.15, 8.76, 29.96], [1.29, 1.62, 30.02], [2.58, 0.75, 31.43], [4.8, 9.58, 31.29], [6.14, 0.8, 31.31], [1.26, 9.59, 31.36], [3.73, 2.44, 31.52], [2.55, 6.26, 48.76], [4.41, 4.52, 48.68], [4.41, 4.53, 46.19], [2.55, 6.27, 46.19], [2.55, 6.26, 43.6], [4.41, 4.52, 43.6], [4.41, 4.52, 41.01], [2.55, 6.26, 41.01], [2.55, 6.26, 38.42], [4.41, 4.52, 38.42], [4.46, 4.63, 35.66], [2.53, 6.32, 35.85], [2.69, 5.77, 31.8], [4.56, 4.88, 33.2], [2.55, 2.78, 48.76], [4.41, 1.04, 48.68], [4.41, 1.04, 46.19], [2.55, 2.78, 46.19], [2.55, 2.78, 43.6], [4.41, 1.04, 43.6], [4.41, 1.04, 41.01], [2.55, 2.78, 41.01], [2.55, 2.78, 38.42], [4.41, 1.04, 38.42], [4.38, 1.0, 35.7], [2.55, 2.86, 35.8], [2.38, 3.15, 33.37], [4.09, 10.44, 32.97], [2.55, 9.75, 48.76], [4.41, 8.0, 48.68], [4.41, 8.01, 46.19], [2.55, 9.75, 46.19], [2.55, 9.75, 43.6], [4.41, 8.01, 43.6], [4.41, 8.01, 41.01], [2.55, 9.75, 41.01], [2.55, 9.75, 38.42], [4.41, 8.01, 38.42], [4.47, 7.95, 35.98], [2.58, 9.66, 35.87], [2.4, 8.82, 33.52], [3.74, 7.89, 31.61], [6.27, 6.26, 48.76], [0.69, 4.52, 48.68], [0.69, 4.53, 46.19], [6.27, 6.27, 46.19], [6.27, 6.26, 43.6], [0.69, 4.52, 43.6], [0.69, 4.52, 41.01], [6.27, 6.26, 41.01], [6.27, 6.26, 38.42], [0.69, 4.52, 38.42], [0.64, 4.6, 35.91], [6.25, 6.23, 36.06], [6.38, 6.33, 32.16], [0.64, 4.29, 32.01], [6.27, 2.78, 48.76], [0.69, 1.04, 48.68], [0.69, 1.04, 46.19], [6.27, 2.78, 46.19], [6.27, 2.78, 43.6], [0.69, 1.04, 43.6], [0.69, 1.04, 41.01], [6.27, 2.78, 41.01], [6.27, 2.78, 38.42], [0.69, 1.04, 38.42], [0.78, 1.08, 35.85], [6.31, 2.75, 35.47], [6.0, 3.02, 32.64], [1.37, 1.04, 33.33], [6.27, 9.75, 48.76], [0.69, 8.0, 48.68], [0.69, 8.01, 46.19], [6.27, 9.75, 46.19], [6.27, 9.75, 43.6], [0.69, 8.01, 43.6], [0.69, 8.01, 41.01], [6.27, 9.75, 41.01], [6.27, 9.75, 38.42], [0.69, 8.01, 38.42], [0.57, 7.9, 35.9], [6.27, 9.82, 35.79], [6.87, 10.06, 33.33], [0.18, 7.82, 33.45]], "relaxed_positions_A": [[3.66, 7.54, 7.24], [1.21, 4.41, 7.53], [6.11, 5.95, 7.47], [4.93, 4.42, 7.55], [2.5, 5.98, 7.48], [7.41, 5.22, 8.88], [7.01, 1.83, 9.13], [0.5, 8.55, 9.12], [2.46, 3.58, 8.83], [4.83, 6.92, 8.7], [1.42, 1.8, 8.87], [6.08, 8.61, 8.95], [3.76, 0.02, 9.03], [6.13, 3.49, 8.86], [1.26, 6.82, 8.84], [2.61, 6.02, 10.24], [4.83, 4.43, 10.23], [6.14, 6.02, 10.24], [1.29, 4.39, 10.29], [3.71, 2.62, 10.39], [3.74, 7.82, 10.34], [1.28, 9.65, 10.46], [6.19, 0.79, 10.49], [4.87, 9.63, 10.39], [2.61, 0.81, 10.37], [0.01, 10.43, 11.91], [6.85, 6.94, 11.86], [0.56, 3.47, 11.92], [2.6, 8.85, 11.88], [4.85, 1.6, 11.88], [1.39, 6.97, 11.84], [6.04, 3.48, 11.85], [3.73, 5.24, 11.86], [6.18, 8.81, 11.9], [1.26, 1.63, 11.88], [2.58, 0.81, 13.27], [4.86, 9.64, 13.27], [6.16, 0.82, 13.28], [1.28, 9.63, 13.28], [3.72, 7.83, 13.38], [3.72, 2.61, 13.38], [1.28, 4.41, 13.47], [6.16, 6.04, 13.47], [4.86, 4.42, 13.49], [2.58, 6.03, 13.49], [0.0, 5.22, 14.89], [6.88, 1.74, 14.89], [0.57, 8.71, 14.89], [2.58, 3.61, 14.89], [4.86, 6.84, 14.89], [1.39, 1.74, 14.89], [6.05, 8.71, 14.89], [3.72, 0.0, 14.89], [6.16, 3.59, 14.89], [1.28, 6.85, 14.89], [2.58, 6.03, 16.28], [4.86, 4.42, 16.28], [6.16, 6.04, 16.3], [1.28, 4.41, 16.3], [3.72, 2.61, 16.39], [3.72, 7.83, 16.39], [1.28, 9.63, 16.49], [6.16, 0.82, 16.49], [4.86, 9.64, 16.5], [2.58, 0.81, 16.5], [0.0, 0.0, 17.9], [6.88, 6.96, 17.9], [0.57, 3.48, 17.9], [2.58, 8.83, 17.9], [4.86, 1.61, 17.9], [1.39, 6.96, 17.9], [6.05, 3.48, 17.9], [3.72, 5.22, 17.9], [6.16, 8.82, 17.9], [1.28, 1.63, 17.9], [2.58, 0.81, 19.3], [4.86, 9.64, 19.3], [6.16, 0.82, 19.31], [1.28, 9.63, 19.31], [3.72, 7.83, 19.41], [3.72, 2.61, 19.41], [1.28, 4.41, 19.5], [6.16, 6.04, 19.5], [4.86, 4.42, 19.52], [2.58, 6.03, 19.52], [0.0, 5.22, 20.92], [6.88, 1.74, 20.92], [0.57, 8.71, 20.92], [2.58, 3.61, 20.92], [4.86, 6.84, 20.92], [1.39, 1.74, 20.92], [6.05, 8.71, 20.92], [3.72, 0.0, 20.92], [6.16, 3.59, 20.92], [1.28, 6.85, 20.92], [2.58, 6.03, 22.31], [4.86, 4.42, 22.31], [6.16, 6.04, 22.33], [1.28, 4.41, 22.33], [3.72, 2.61, 22.42], [3.72, 7.83, 22.42], [1.28, 9.63, 22.52], [6.16, 0.82, 22.52], [4.86, 9.64, 22.54], [2.58, 0.81, 22.54], [0.0, 0.0, 23.93], [6.88, 6.96, 23.93], [0.57, 3.48, 23.93], [2.58, 8.83, 23.93], [4.86, 1.61, 23.93], [1.39, 6.96, 23.93], [6.05, 3.48, 23.93], [3.72, 5.22, 23.93], [6.16, 8.82, 23.93], [1.28, 1.63, 23.93], [2.58, 0.81, 25.33], [4.86, 9.64, 25.33], [6.16, 0.82, 25.35], [1.28, 9.63, 25.35], [3.72, 7.83, 25.44], [3.72, 2.61, 25.44], [1.28, 4.41, 25.54], [6.16, 6.04, 25.54], [4.86, 4.42, 25.55], [2.58, 6.03, 25.55], [7.44, 5.17, 26.95], [6.87, 1.74, 26.97], [0.63, 8.76, 26.83], [2.58, 3.6, 26.96], [4.85, 6.8, 26.95], [1.39, 1.71, 26.95], [6.14, 8.63, 27.06], [3.69, 10.42, 26.94], [6.17, 3.57, 26.93], [1.21, 6.87, 27.03], [2.6, 5.99, 28.39], [4.86, 4.39, 28.41], [6.17, 6.01, 28.35], [1.29, 4.37, 28.4], [3.69, 2.56, 28.43], [3.71, 7.82, 28.46], [1.2, 9.51, 28.59], [6.13, 0.78, 28.53], [4.82, 9.62, 28.55], [2.54, 0.76, 28.59], [7.42, 0.03, 29.96], [7.27, 7.5, 28.96], [0.53, 3.51, 30.06], [2.56, 8.76, 30.02], [4.8, 1.62, 29.95], [1.35, 6.94, 30.01], [6.02, 3.4, 30.0], [3.77, 5.22, 29.85], [6.15, 8.77, 29.96], [1.28, 1.62, 30.01], [2.59, 0.75, 31.42], [4.8, 9.6, 31.3], [6.13, 0.8, 31.31], [1.27, 9.59, 31.39], [3.73, 2.46, 31.51], [2.53, 6.26, 48.76], [4.39, 4.52, 48.68], [4.39, 4.52, 46.19], [2.53, 6.27, 46.19], [2.53, 6.26, 43.6], [4.39, 4.52, 43.6], [4.39, 4.52, 41.01], [2.53, 6.26, 41.01], [2.53, 6.26, 38.42], [4.39, 4.52, 38.42], [4.45, 4.62, 35.66], [2.52, 6.32, 35.88], [2.7, 5.76, 31.78], [4.58, 4.9, 33.22], [2.53, 2.78, 48.76], [4.39, 1.04, 48.68], [4.39, 1.04, 46.19], [2.53, 2.78, 46.19], [2.53, 2.78, 43.6], [4.39, 1.04, 43.6], [4.39, 1.04, 41.01], [2.53, 2.78, 41.01], [2.53, 2.78, 38.42], [4.39, 1.04, 38.42], [4.36, 1.0, 35.7], [2.53, 2.86, 35.82], [2.35, 3.13, 33.35], [4.01, 10.46, 32.97], [2.53, 9.75, 48.76], [4.39, 8.0, 48.68], [4.39, 8.01, 46.19], [2.53, 9.75, 46.19], [2.53, 9.75, 43.6], [4.39, 8.01, 43.6], [4.39, 8.01, 41.01], [2.53, 9.75, 41.01], [2.53, 9.75, 38.42], [4.39, 8.01, 38.42], [4.46, 7.94, 35.95], [2.56, 9.64, 35.89], [2.36, 8.8, 33.52], [3.71, 7.92, 31.62], [6.25, 6.26, 48.76], [0.67, 4.52, 48.68], [0.67, 4.52, 46.19], [6.25, 6.27, 46.19], [6.25, 6.26, 43.6], [0.67, 4.52, 43.6], [0.67, 4.52, 41.01], [6.25, 6.26, 41.01], [6.25, 6.26, 38.42], [0.67, 4.52, 38.42], [0.62, 4.6, 35.89], [6.24, 6.23, 36.09], [6.42, 6.32, 32.04], [0.63, 4.31, 31.99], [6.25, 2.78, 48.76], [0.67, 1.04, 48.68], [0.67, 1.04, 46.19], [6.25, 2.78, 46.19], [6.25, 2.78, 43.6], [0.67, 1.04, 43.6], [0.67, 1.04, 41.01], [6.25, 2.78, 41.01], [6.25, 2.78, 38.42], [0.67, 1.04, 38.42], [0.75, 1.09, 35.84], [6.27, 2.76, 35.6], [5.99, 3.04, 32.57], [1.3, 1.05, 33.37], [6.25, 9.75, 48.76], [0.67, 8.0, 48.68], [0.67, 8.01, 46.19], [6.25, 9.75, 46.19], [6.25, 9.75, 43.6], [0.67, 8.01, 43.6], [0.67, 8.01, 41.01], [6.25, 9.75, 41.01], [6.25, 9.75, 38.42], [0.67, 8.01, 38.42], [0.55, 7.9, 35.91], [6.25, 9.8, 35.81], [6.87, 10.04, 33.3], [0.16, 7.79, 33.47]], "largest_force_eV_per_A": 0.022}, "notes_on_the_results": {"warnings": ["Alone, the slab of Mg₃Nb₆O₁₁ has states deep in its gap, as a face that isn't fully reconstructed does. Its bare levels, the dipole and the work may therefore be far from a real surface's, and so may the line-up where the crystals hardly bond.", "The joined cell has rearranged, moving an atom of Mg in Mg₃Nb₆O₁₁ by 1.2 Å and an atom of O in SrO by 1.8 Å, and another search could end elsewhere."]}, "run_times": ["structure search with the learned potential PET-MAD and D3 (244 atoms): 684 s on 16 vCPUs (AMD EPYC).", "r²SCAN+rVV10 potentials and edges of a bulk crystal in our DFT code, 2 runs (2 to 20 atoms): 6 s each on 16 vCPUs (AMD EPYC, Intel Xeon).", "HSE06 band edges of a bulk crystal in our DFT code, 2 runs (2 to 20 atoms): 6 to 12 s each on 16 vCPUs (AMD EPYC, Intel Xeon).", "r²SCAN+rVV10 relaxation of a slab in our DFT code, 3 runs (244 atoms): 1,646 to 7,374 s each on 16 vCPUs (AMD EPYC, Intel Xeon).", "r²SCAN+rVV10 single point of a slab in our DFT code, 5 runs (84 to 244 atoms): 19 to 1,256 s each on 16 vCPUs (AMD EPYC, Intel Xeon).", "r²SCAN+rVV10 relaxation of a slab in our DFT code, 3 runs (84 to 160 atoms): 68 to 611 s each on 16 vCPUs (Intel Xeon)."]}